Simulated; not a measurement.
{"formula": "HfPd6Au2", "space_group": "P4_2/mnm", "property": "orbital make-up of the electronic states", "method": {"name": "r²SCAN, with Löwdin's projections of the states", "program": "our DFT code", "known_error": "In our tests on 61 crystals, our DFT code and VASP agreed within 0.05 eV on a centre and 1 point on a share nine times in ten, but another choice of orbitals often changes a share by 10 to 60% of itself, and typically moves a centre by 0.1 eV, or by 0.3 for an early metal's d and 0.7 for a metal's p."}, "notes": ["Our DFT code projects the states on free atoms' orbitals, made orthogonal by Löwdin's method, and our own script averages over energy, so counts and shares are approximate.", "A shell's centre is the mean energy of the middle 80% of its filled states, over all its element's atoms, and its marks are the means around their 10% and 90% points. Its count includes its share of the bonds, so a formally empty shell has one too.", "Energies are from the Fermi level, and states are counted down to −12 eV, or −17 for Hf 5d. A shell may have gaps between its marks, so its centre is a mean and needn't be a level. Weight in a distant band can pull a mark far out, and the centre too.", "Densities of states are of both spins, and are converged to about 5%, except beside narrow peaks and in dips. Those at the Fermi level are averaged over about 0.1 eV, so beside a steep edge they take in its tail.", "The rest of the states lies in shells that aren't named, such as most elements' outer s, or in no orbital, as between the atoms. Most metals' empty p shells aren't projected on, so their neighbours' counts and shares take in part of that weight.", "These states are calculated without spin–orbit coupling, which would split Au 5d and Hf 5d."], "values": {"filled_shells": {"Hf 5d": {"electrons_per_atom": 2.7, "centre_eV": -3.48, "lower_mark_eV": -5.9, "upper_mark_eV": -1.1}, "Pd 4d": {"electrons_per_atom": 9.3, "centre_eV": -2.6, "lower_mark_eV": -4.9, "upper_mark_eV": -0.9}, "Au 5d": {"electrons_per_atom": 9.6, "centre_eV": -4.66, "lower_mark_eV": -5.8, "upper_mark_eV": -1.9}}, "states_at_the_fermi_level_per_eV_per_atom": 0.37, "mean_states_per_eV_per_atom_in_ranges_from_the_fermi_level": {"−1.5 to 0 eV": 1.21, "−0.3 to 0 eV": 0.45, "0 to 0.3 eV": 0.38, "0 to 1.5 eV": 0.31}, "shares_at_the_fermi_level_percent": {"Pd 4d": 54, "Hf 5d": 11, "Au 5d": 6, "the rest": 29}, "states_at_the_fermi_level_per_eV_per_atom_of_its_element": {"Hf 5d": 0.37, "Pd 4d": 0.3, "Au 5d": 0.1}}, "structure": {"cell": {"a": 8.366, "c": 4.082}, "sites": [["Hf", "2a", 0, 0, 0], ["Pd", "4f", 0.3401, 0.3401, 0], ["Pd", "8i", 0.0045, 0.3305, 0], ["Au", "4g", 0.3273, 0.6727, 0]], "relaxed_in": "r²SCAN", "starting_structure": "a guess, made by putting other elements into another crystal's structure, and relaxing or resizing it with learned potentials"}, "ground_state": {"method": "r²SCAN", "program": "our DFT code", "energy_above_hull_meV_per_atom": 0, "magnetic_order": "none"}, "notes_on_the_results": {"notes": ["Within 1.5 eV of the Fermi level the density of states, per eV and atom and averaged over about 0.1 eV, is highest (2.25) at −1.35 eV. Within 1.5 eV of the Fermi level it is lowest (0.20) at +0.90 eV."]}, "run_times": {"this_property": ["Our DFT code, r²SCAN single point with density of states (18 atoms, 225 k-points, 1,024-point k-mesh for the density of states): 2.0 min on 16 vCPUs (Intel Xeon)."]}}